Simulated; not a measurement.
{"formula": "CaB2S4", "space_group": "R-3", "property": "orbital make-up of the electronic states", "method": {"name": "r²SCAN, with Löwdin's projections of the states", "program": "our DFT code", "known_error": "In our tests on 61 crystals, our DFT code and VASP agreed within 0.05 eV on a centre and 1 point on a share nine times in ten, but another choice of orbitals often changes a share by 10 to 60% of itself, and typically moves a centre by 0.1 eV, or by 0.3 for an early metal's d and 0.7 for a metal's p."}, "notes": ["Our DFT code projects the states on free atoms' orbitals, made orthogonal by Löwdin's method, and our own script averages over energy, so counts and shares are approximate.", "A shell's centre is the mean energy of the middle 80% of its filled states, over all its element's atoms, and its marks are the means around their 10% and 90% points. Its count includes its share of the bonds, so a formally empty shell has one too.", "Energies are from the valence-band top, and states are counted down to −17 eV. A shell may have gaps between its marks, so its centre is a mean and needn't be a level. Weight in a distant band can pull a mark far out, and the centre too.", "The shares of the highest filled and the lowest empty state are means over any states that are degenerate with them. Those within 0.3 eV can differ, since a flatter band nearby can outweigh that state.", "The rest of the states lies in shells that aren't named, such as most elements' outer s, or in no orbital, as between the atoms. Most metals' empty p shells aren't projected on, so their neighbours' counts and shares take in part of that weight.", "The empty d shell of Ca is projected on for the shares, and not for the counts.", "The d shell of Ca is wide enough to take in part of the neighbours' states, so its weight in the filled states can be too high.", "The remaining notes are on the crystal's structure and ground state.", "The gap in r²SCAN is typically 20 to 30% too narrow, by our tests."], "values": {"filled_shells": {"B 2p": {"electrons_per_atom": 2.3, "centre_eV": null, "lower_mark_eV": null, "upper_mark_eV": -1.6}, "S 3p": {"electrons_per_atom": 4.6, "centre_eV": -2.13, "lower_mark_eV": -5.8, "upper_mark_eV": -0.3}}, "shares_within_0.3_eV_of_the_valence_band_top_percent": {"S 3p": 92, "Ca 3d": 4, "B 2p": 1, "the rest": 3}, "shares_within_0.3_eV_of_the_conduction_band_bottom_percent": {"B 2p": 60, "S 3p": 19, "Ca 3d": 10, "the rest": 11}, "shares_of_the_highest_filled_state_percent": {"S 3p": 97, "the rest": 2}, "shares_of_the_lowest_empty_state_percent": {"B 2p": 58, "S 3p": 17, "Ca 3d": 14, "the rest": 11}}, "structure": {"cell": {"a": 8.559, "c": 20.776}, "sites": [["Ca", "3a", 0, 0, 0], ["Ca", "6c", 0, 0, 0.1886], ["B", "18f", 0.0382, 0.2197, 0.583], ["S", "18f", 0.0406, 0.2353, 0.4128], ["S", "18f", 0.0456, 0.2743, 0.9079]], "relaxed_in": "r²SCAN", "starting_structure": "a guess, made by putting other elements into another crystal's structure, and relaxing or resizing it with learned potentials"}, "ground_state": {"method": "r²SCAN", "program": "our DFT code", "energy_above_hull_meV_per_atom": 41, "magnetic_order": "none"}, "notes_on_the_results": {"notes": ["Part of B 2p lies far down, among the s bands, which pull its lower mark down to −12.8 eV, and can pull its centre too, which comes out at −5.85 eV, so neither is given as a value.", "The remaining notes are on the crystal's structure and ground state.", "Another structure of this formula, one built by analogy with a form of CaGa₂S₄, in space group Cccm, lies 41 meV per atom below the crystal."]}, "run_times": {"this_property": ["Our DFT code, r²SCAN single point with density of states, 2 runs (21 atoms, 4×4×4 k-mesh, 8×8×8 k-mesh for the density of states): 20 to 25 s each on 16 vCPUs (AMD EPYC).", "Of these, the runs added for the analysis of the shells (methods run: r²SCAN) used 5.3 vCPU-minutes.", "Of these, the runs added for the analysis of the band edges (methods run: r²SCAN) used 6.7 vCPU-minutes.", "A calculation may also rest on runs that weren't added for it."]}}